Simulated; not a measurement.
{"material": "amorphous Al₆₉Si₁₈Sc₁₃ oxide", "family": "silicate, aluminate and oxynitride glasses", "design": {"Al": 69, "Mg": 0, "Sr": 0, "La": 0, "Y": 0, "Sc": 13, "Ta": 0, "Ti": 0, "nitrogen": 0}, "nominal_atomic_percent": {"Al": 26.64, "Si": 6.95, "Sc": 5.02, "O": 61.39}, "method": "One small cell of this glass, which a learned potential quenched from the melt. r²SCAN in the DFT code relaxed the atoms without spin, in a cell whose volume the potential had set, and HSE06 was run on the result. A gap lies between a cell's highest filled and lowest empty levels at Γ, so tail and defect states count. The formation energy is from the elements' crystals and O₂ and N₂ molecules, with no correction. The quench is many orders of magnitude faster than any real melt's, and the glass has no hydrogen or pores, so a deposited film may be denser or lighter. This composition may crystallise or unmix when it is really melted.", "check_against_measurements": "None of these values has been checked against measurements.", "atoms_in_the_cell": {"Al": 22, "O": 49, "Sc": 4, "Si": 5}, "shows_crystalline_order": false, "formation_energy_ev_per_atom": -3.158, "r2scan_gap_ev": 4.244, "hse06_gap_ev": 5.396, "relaxation": {"converged": true, "steps": 6, "energy_change_ev": -0.073, "largest_force_left_ev_per_angstrom": 0.044}, "structure_from_the_learned_potential": {"cubic_cell_side_angstrom": 9.88, "positions_angstrom": {"Al": [[8.238, 9.205, 5.254], [6.588, 4.671, 0.099], [2.932, 8.271, 2.484], [1.103, 3.04, 1.347], [0.714, 0.567, 2.404], [6.715, 3.325, 3.004], [4.688, 7.372, 9.598], [9.545, 5.688, 0.096], [2.107, 1.356, 5.088], [0.357, 0.833, 9.03], [4.186, 3.651, 4.899], [9.202, 6.312, 5.013], [0.37, 3.663, 6.857], [4.396, 1.217, 2.986], [5.329, 8.282, 4.214], [1.503, 8.506, 5.25], [0.773, 8.061, 0.302], [8.379, 1.61, 7.311], [7.768, 4.881, 7.329], [7.28, 0.259, 2.56], [9.442, 2.063, 4.284], [8.987, 4.746, 2.837]], "O": [[5.035, 3.849, 0.799], [0.307, 2.146, 7.924], [9.605, 8.064, 5.123], [3.66, 7.349, 1.213], [0.535, 5.363, 4.023], [0.56, 1.407, 0.774], [7.386, 4.372, 1.719], [5.913, 6.27, 0.621], [3.033, 4.94, 5.084], [2.437, 3.457, 0.36], [4.958, 3.079, 6.3], [3.788, 1.535, 1.422], [6.968, 9.158, 1.15], [3.562, 2.038, 4.32], [4.544, 9.142, 9.085], [1.82, 7.37, 6.713], [8.165, 5.195, 9.083], [1.705, 4.659, 7.525], [4.174, 9.341, 3.308], [8.226, 6.229, 3.502], [9.349, 5.404, 6.486], [8.669, 0.977, 5.612], [1.035, 6.531, 9.196], [4.996, 7.986, 5.914], [0.074, 4.498, 1.338], [8.9, 0.666, 3.013], [6.971, 9.02, 3.956], [0.91, 2.35, 2.964], [2.387, 9.876, 6.217], [2.669, 5.161, 2.534], [6.862, 6.05, 6.33], [1.401, 0.078, 4.041], [6.546, 1.442, 7.751], [8.589, 0.337, 8.638], [5.292, 4.086, 3.615], [7.364, 8.695, 6.676], [3.476, 6.707, 8.422], [1.42, 8.871, 1.744], [6.235, 4.052, 8.321], [8.322, 3.356, 3.795], [4.302, 2.237, 8.755], [2.321, 7.352, 3.978], [6.14, 7.476, 8.411], [6.172, 1.611, 2.868], [0.898, 2.612, 5.452], [8.352, 3.298, 6.858], [1.313, 9.217, 8.946], [9.164, 7.235, 0.907], [5.523, 6.929, 3.175]], "Sc": [[7.248, 7.218, 1.98], [3.025, 8.861, 7.815], [6.674, 9.484, 8.894], [4.563, 5.5, 2.128]], "Si": [[5.49, 2.707, 7.739], [3.869, 2.759, 0.361], [2.015, 6.18, 7.855], [2.148, 5.642, 3.958], [6.287, 7.467, 6.797]]}}, "structure_relaxed_by_dft": {"cubic_cell_side_angstrom": 9.88, "positions_angstrom": {"Al": [[8.236, 9.211, 5.263], [6.584, 4.688, 0.09], [2.917, 8.285, 2.48], [1.103, 3.035, 1.362], [0.701, 0.567, 2.402], [6.71, 3.337, 3.005], [4.675, 7.395, 9.596], [9.556, 5.687, 0.1], [2.113, 1.349, 5.077], [0.355, 0.837, 9.035], [4.193, 3.662, 4.905], [9.201, 6.312, 5.03], [0.379, 3.659, 6.864], [4.403, 1.226, 2.981], [5.32, 8.26, 4.211], [1.504, 8.499, 5.252], [0.793, 8.043, 0.294], [8.386, 1.616, 7.332], [7.779, 4.876, 7.323], [7.276, 0.239, 2.57], [9.443, 2.059, 4.302], [8.984, 4.753, 2.842]], "O": [[5.02, 3.865, 0.794], [0.3, 2.153, 7.937], [9.6, 8.069, 5.119], [3.64, 7.353, 1.21], [0.545, 5.37, 4.038], [0.541, 1.406, 0.783], [7.373, 4.397, 1.724], [5.899, 6.285, 0.617], [3.043, 4.955, 5.087], [2.418, 3.445, 0.338], [4.974, 3.066, 6.297], [3.793, 1.557, 1.423], [6.968, 9.127, 1.162], [3.56, 2.045, 4.314], [4.541, 9.158, 9.069], [1.812, 7.363, 6.708], [8.176, 5.193, 9.082], [1.731, 4.641, 7.541], [4.182, 9.343, 3.302], [8.217, 6.22, 3.523], [9.369, 5.406, 6.503], [8.666, 0.976, 5.627], [1.045, 6.516, 9.191], [5.012, 7.967, 5.908], [0.071, 4.492, 1.351], [8.892, 0.661, 3.027], [6.965, 9.007, 3.967], [0.915, 2.337, 2.977], [2.392, 9.864, 6.208], [2.664, 5.161, 2.525], [6.876, 6.039, 6.312], [1.402, 0.075, 4.032], [6.55, 1.453, 7.762], [8.58, 0.336, 8.661], [5.274, 4.087, 3.596], [7.37, 8.68, 6.684], [3.469, 6.744, 8.407], [1.41, 8.881, 1.74], [6.239, 4.055, 8.316], [8.326, 3.354, 3.789], [4.294, 2.263, 8.75], [2.337, 7.357, 3.982], [6.134, 7.48, 8.401], [6.184, 1.612, 2.852], [0.902, 2.6, 5.461], [8.362, 3.296, 6.851], [1.318, 9.223, 8.954], [9.173, 7.231, 0.911], [5.526, 6.922, 3.154]], "Sc": [[7.218, 7.196, 1.992], [3.027, 8.861, 7.808], [6.676, 9.48, 8.866], [4.543, 5.5, 2.104]], "Si": [[5.491, 2.71, 7.743], [3.861, 2.774, 0.352], [2.026, 6.171, 7.841], [2.155, 5.645, 3.951], [6.295, 7.448, 6.793]]}}, "run_times": ["a learned potential's quench at 7 K/ps in LAMMPS, 4 melts to a run, 4 runs (396 to 399 atoms): 4,902 to 4,999 s each on 4 vCPUs (AMD EPYC).", "a learned potential's quench of 6 small cells in LAMMPS (83 atoms): 186 s on 4 vCPUs (AMD EPYC).", "r²SCAN relaxation, 6 runs (80 to 83 atoms): 28 to 82 s each on 16 vCPUs (Intel Xeon).", "r²SCAN single point, 6 runs (80 to 83 atoms): 7 to 19 s each on 16 vCPUs (Intel Xeon).", "HSE06 single point, 6 runs (80 to 83 atoms): 24 to 33 s each on 16 vCPUs (Intel Xeon)."]}